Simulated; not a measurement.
{"series": "Adsorption of H2S and the thiols, RSH, on TiN(111), with a full layer of NH in the places of the next N", "what_changes": "the group R", "about": "These values are gathered from the members' own records, and the series may have further members that aren't given here. A pair of members is compared in the methods that have both. The methods disagree on it if two put it in opposite orders, each by more than any stated margin, and it's otherwise too close to tell if one is within that margin. Signs are counted likewise. A percentage is null where the mean size is within the margin. Agreement between methods doesn't show that they're right.", "quantities": [{"quantity": "adsorption energy, in eV", "methods_and_checks": ["Plane-wave PAW DFT, with one adsorbate in a periodic slab's cell. A learned potential proposed the poses, r²SCAN+rVV10 relaxed the best, and the other functionals took its lowest structure, which they relaxed again on metals and left as it was elsewhere, so another form may be lower in them. Each value is for the lowest structure found in which the adsorbate stays whole, counted from the clean slab and the free adsorbate, and is negative for binding. A member that reacted in every start, or in effect in its lowest structure, is missing. Reactions weren't searched for and no barrier was calculated, so a member with no remark on a lower product may be only metastable too. Members can also differ in their cell, as each one's coverage shows, and unlike surfaces in their slab's thickness and in how fully they're ended."], "members": [{"member": "H2S", "note": "1.1 per nm²; no bond to the surface; its class is unchecked against measurements", "r²SCAN+rVV10": -0.26, "rev-vdW-DF2": -0.22, "vdW-DF2": -0.21}, {"member": "MeSH", "note": "1.1 per nm²; no bond to the surface; its class is unchecked against measurements", "r²SCAN+rVV10": -0.34, "rev-vdW-DF2": -0.29, "vdW-DF2": -0.29}, {"member": "EtSH", "note": "1.1 per nm²; no bond to the surface; its class is unchecked against measurements", "r²SCAN+rVV10": -0.43, "rev-vdW-DF2": -0.37, "vdW-DF2": -0.36}, {"member": "BuSH", "note": "1.1 per nm²; no bond to the surface; its class is unchecked against measurements", "r²SCAN+rVV10": -0.61, "rev-vdW-DF2": -0.53, "vdW-DF2": -0.52}, {"member": "HexSH", "note": "0.7 per nm²; hydrogen-bonded; its class is unchecked against measurements", "r²SCAN+rVV10": -0.72, "rev-vdW-DF2": -0.63, "vdW-DF2": -0.63}, {"member": "PhSH", "note": "1.1 per nm²; no bond to the surface; its class is unchecked against measurements", "r²SCAN+rVV10": -0.62, "rev-vdW-DF2": -0.52, "vdW-DF2": -0.53}], "agreement": {"margin": 0.05, "all methods": {"on_each_member's_sign": {"agree": 6, "disagree": 0}, "on_each_pair's_order": {"agree": 14, "disagree": 0, "too_close_to_tell": 1}}, "rev-vdW-DF2 against r²SCAN+rVV10": {"on_each_member's_sign": {"agree": 6, "disagree": 0}, "on_each_pair's_order": {"agree": 14, "disagree": 0, "too_close_to_tell": 1}, "mean_difference": 0.07, "mean_absolute_difference_as_percent_of_the_mean_size": 14.1, "mean_absolute_difference_in_changes_between_members_as_percent_of_their_mean_size": 13.3}, "vdW-DF2 against r²SCAN+rVV10": {"on_each_member's_sign": {"agree": 6, "disagree": 0}, "on_each_pair's_order": {"agree": 14, "disagree": 0, "too_close_to_tell": 1}, "mean_difference": 0.0733, "mean_absolute_difference_as_percent_of_the_mean_size": 14.8, "mean_absolute_difference_in_changes_between_members_as_percent_of_their_mean_size": 10.2}}}]}